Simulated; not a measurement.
{"material": "I4₁/a SrAu₂O₄(112) on P4₂/mnm MgF₂(110)", "family": "junctions of semiconductors and insulators", "design": {"substrate": "MgF2", "film": "SrAu2O4", "fit": 1}, "method": "One abrupt interface between two stoichiometric slabs in vacuum, at 0 K, with the film strained to the substrate. Indices are on the axes of each space group's standard setting. Each crystal was relaxed beforehand in r²SCAN+rVV10 in VASP. The learned potential PET-MAD ranked its faces and endings, and with D3 chose the arrangement, and but for magnetic metals and some other magnets set the film's thinning and inner displacements and each slab's far face, which DFT holds as they are. r²SCAN+rVV10 in our DFT code (PAW, 480 eV, dipole correction) relaxed up to 6 Å on each side of the interface, and the same atoms of each slab alone, for up to three pairs of endings. The values are those of the pair with the highest work of separation less the cost of its two cuts, which is the potential's less what the bare slabs gain in DFT. Band edges are those of the unstrained bulk crystals in HSE06, plus any spin–orbit shift from r²SCAN in VASP, lined up by the atoms' potentials in each slab's middle, and followed to the interface along any field there.", "check_against_measurements": {"summary": "The valence offsets were compared with published measurements on 103 pairs, whatever face was measured, and the conduction offsets on 40, many of them derived from measured gaps. They were 0.91 and 0.93 eV off (root mean square). Half of the valence offsets were within 0.38 eV, but 19 missed by over 1 eV, and the worst by 3.9 eV. Sorted afterwards, those with a face that is said to be made neutral by a partly filled plane, or with a warning of a field, did no better than predicting no change, and those with a gap of over 6 eV were about 1.2 eV off. The work and the dipole are unchecked. About a fifth of the library was added after this comparison: most of its magnets, ordered alloys and semimetals, every crystal of over 24 atoms, and those with Pr, Nd or a noble gas.", "properties": {"valence offset": {"bar": "missed, with a mean error in a change of 0.92 eV, against a bar of 0.35 and 1.76 for predicting no change", "least_change_taken_as_resolved": "0.95 eV"}, "conduction offset": {"bar": "missed, with a mean error in a change of 0.70 eV, against a bar of 0.35 and 1.42 for predicting no change", "least_change_taken_as_resolved": "0.95 eV"}}}, "known_limit": "Our DFT code often warns that a k-mesh, which is shifted off Γ, lacks the crystal's symmetry. For 107 bulk crystals with that warning, the HSE06 gaps were within 0.1 eV of VASP's. Its effect on the slabs is untested.", "warnings": ["Nothing tests how far the two crystals would react in time, or whether this interface could be grown. Other faces, endings or oxygen contents can give very different values."], "caution": "Some of these results are doubtful; see the notes after them.", "substrate": {"formula": "MgF2", "space_group": "P4_2/mnm", "lattice_lengths_A": [4.586, 4.586, 3.027], "face": "(110)", "cells_in_the_ending": 1, "outer_planes_before_relaxing": "F, Mg₂F₂ at 1.3 Å, F at 2.6 Å", "on_the_relaxed_bare_face": "each element's outermost atom lies at a depth of 0.0 Å for F and 1.1 Å for Mg", "hse06_gap_eV": 9.63, "r2scan_rvv10_gap_without_spin_orbit_coupling_eV": 8.14, "spin_orbit_coupling_included": false, "bare_ionisation_energy_eV": 11.37, "bare_electron_affinity_eV": 1.74}, "film": {"formula": "SrAu2O4", "space_group": "I4_1/a", "lattice_lengths_A": [6.176, 6.176, 10.201], "face": "(112)", "cells_in_the_ending": 1, "outer_planes_before_relaxing": "AuO, O at 0.5 Å, O at 0.9 Å, Sr₂Au₂O₂ at 1.7 Å (the cut goes through a plane of Au₂O₂, and leaves it partly filled, with AuO)", "on_the_relaxed_bare_face": "each element's outermost atom lies at a depth of 0.0 Å for O, 0.7 Å for Au and 1.8 Å for Sr", "note": "The lattice lengths are the unstrained crystal's, and the bare levels the strained film's.", "hse06_gap_eV": 3.13, "r2scan_rvv10_gap_without_spin_orbit_coupling_eV": 1.93, "spin_orbit_coupling_included": true, "bare_ionisation_energy_eV": 7.7, "bare_electron_affinity_eV": 4.57}, "fit": "1 cell of SrAu₂O₄(112) on 3 of MgF₂(110), with [11-1] along [1-10], in 58.9 Å² and 192 atoms; the film is strained by +4.0% and −3.4% in the plane and +0.3% along its normal", "values": {"valence_offset_eV": 3.37, "conduction_offset_eV": -3.13, "work_of_separation_J_per_m2": 1.1, "shortest_distance_across_A": 2.01, "interface_dipole_eV": -0.3, "alignment": "straddling (type I), with the lower conduction edge in SrAu₂O₄ and the higher valence edge in SrAu₂O₄"}, "standard_errors": {}, "definitions": {"valence_offset_eV": "The film's valence edge less the substrate's.", "conduction_offset_eV": "The film's conduction edge less the substrate's.", "work_of_separation_J_per_m2": "The energy to part the interface into two relaxed slabs, with the film still strained.", "shortest_distance_across_A": "The shortest distance between an atom of the substrate and one of the film.", "interface_dipole_eV": "How far joining raises the film's levels against the substrate's, from where a common vacuum level puts them."}, "search": ["the learned potential PET-MAD, with D3's dispersion, relaxed 32 placings, and has a work of separation of 1.13 J/m² for this one", "MgF₂ ends, before relaxing and in one cell of its face, in F, Mg₂F₂ at 1.3 Å, F at 2.6 Å", "SrAu₂O₄ ends, before relaxing and in one cell of its face, in AuO, O at 0.5 Å, O at 0.9 Å, Sr₂Au₂O₂ at 1.7 Å (the cut goes through a plane of Au₂O₂, and leaves it partly filled, with AuO)"], "other_endings": [], "bonding": "shortest distance across 2.01 Å (O–Mg, the film's atom first); contacts within 1.17 times their covalent radii and 0.7 Å of both atoms' shortest: O–Mg 3.4 per nm² at 2.01–2.05 Å, Au–F 1.7 per nm² at 2.20 Å, Sr–F 3.4 per nm² at 2.67–2.90 Å", "structure": {"cell_A": [[0.0, 6.486, 0.0], [-9.08, 0.0, 0.0], [0.0, 0.0, 53.76]], "symbols": "F Mg Mg F F F F Mg Mg F F F F Mg Mg F F F F Mg Mg F F F F Mg Mg F F F F Mg Mg F F F F Mg Mg F F F F Mg Mg F F F F Mg Mg F F F F Mg Mg F F F F Mg Mg F F F F Mg Mg F F F F Mg Mg F F F F Mg Mg F F F F Mg Mg F F F F Mg Mg F F F F Mg Mg F F F F Mg Mg F F F Au O O O O Sr Sr Au Au O O O O Au Au O O O O Sr Sr Au Au O O O O Au Au O O O O Sr Sr Au Au O O O O Au Au O O O O Sr Sr Au Au O O O O Au Au O O O O Sr Sr Au Au O O O O Au Au O O O O Sr Sr Au Au O O O O Au", "substrate_atoms": 108, "positions_from_the_learned_potential_A": [[-6.06, 0.01, 7.11], [-6.05, 3.24, 8.52], [-4.54, 0.0, 8.26], [-4.54, 2.02, 8.31], [-4.54, 4.47, 8.3], [-6.06, 6.48, 9.67], [-6.05, 3.25, 10.42], [-6.05, 0.0, 11.64], [-4.54, 3.24, 11.72], [-4.54, 5.2, 11.68], [-4.54, 1.29, 11.67], [-6.05, 3.24, 12.97], [-6.05, 0.0, 13.65], [-6.05, 3.24, 14.93], [-4.54, 0.0, 14.93], [-4.54, 1.96, 14.93], [-4.54, 4.52, 14.93], [-6.05, 0.0, 16.21], [-6.05, 3.24, 16.9], [-6.05, 0.0, 18.18], [-4.54, 3.24, 18.18], [-4.54, 5.21, 18.18], [-4.54, 1.28, 18.18], [-6.05, 3.24, 19.46], [-6.05, 0.0, 20.14], [-6.06, 3.25, 21.45], [-4.55, 0.0, 21.47], [-4.54, 1.97, 21.45], [-4.53, 4.52, 21.46], [-6.09, 6.46, 22.74], [-6.08, 3.25, 23.42], [-6.07, 6.44, 24.78], [-4.53, 3.2, 24.7], [-4.52, 5.17, 24.62], [-4.6, 1.27, 24.54], [-6.0, 3.13, 26.02], [-3.03, 0.01, 7.11], [-3.02, 3.24, 8.52], [-1.52, 0.0, 8.26], [-1.51, 2.02, 8.31], [-1.51, 4.47, 8.3], [-3.03, 6.48, 9.67], [-3.03, 3.25, 10.42], [-3.03, 0.0, 11.64], [-1.51, 3.24, 11.72], [-1.51, 5.2, 11.68], [-1.51, 1.29, 11.67], [-3.03, 3.24, 12.97], [-3.03, 0.0, 13.65], [-3.03, 3.24, 14.93], [-1.51, 0.0, 14.93], [-1.51, 1.96, 14.93], [-1.51, 4.52, 14.93], [-3.03, 0.0, 16.21], [-3.03, 3.24, 16.9], [-3.03, 0.0, 18.18], [-1.51, 3.24, 18.18], [-1.51, 5.21, 18.18], [-1.51, 1.28, 18.18], [-3.03, 3.24, 19.46], [-3.03, 0.0, 20.14], [-3.02, 3.24, 21.46], [-1.53, 6.49, 21.39], [-1.51, 1.96, 21.41], [-1.51, 4.52, 21.44], [-3.0, 0.03, 22.71], [-2.98, 3.2, 23.46], [-3.04, 0.05, 24.69], [-1.44, 3.28, 24.76], [-1.52, 5.25, 24.64], [-1.45, 1.28, 24.8], [-2.94, 3.2, 26.07], [-0.0, 0.01, 7.11], [-9.08, 3.24, 8.52], [-7.57, 0.0, 8.26], [-7.56, 2.02, 8.31], [-7.56, 4.47, 8.3], [-0.0, 6.48, 9.67], [-0.0, 3.25, 10.42], [-9.08, 0.0, 11.64], [-7.57, 3.24, 11.72], [-7.57, 5.2, 11.68], [-7.57, 1.29, 11.67], [0.0, 3.24, 12.97], [0.0, 0.0, 13.65], [0.0, 3.24, 14.93], [-7.57, 0.0, 14.93], [-7.57, 1.96, 14.93], [-7.57, 4.52, 14.93], [0.0, 0.0, 16.21], [0.0, 3.24, 16.9], [0.0, 0.0, 18.18], [-7.57, 3.24, 18.18], [-7.57, 5.21, 18.18], [-7.57, 1.28, 18.18], [0.0, 3.24, 19.46], [0.0, 0.0, 20.14], [-9.08, 3.24, 21.44], [-7.55, 6.49, 21.41], [-7.56, 1.96, 21.42], [-7.57, 4.52, 21.42], [-0.0, 0.03, 22.64], [-9.06, 3.2, 23.4], [-0.02, 6.47, 24.52], [-7.55, 3.21, 24.76], [-7.63, 5.2, 24.68], [-7.62, 1.23, 24.79], [-9.03, 3.4, 25.98], [-9.06, 4.5, 46.29], [-1.55, 5.62, 46.65], [-5.38, 6.35, 45.99], [-7.99, 1.31, 45.82], [-1.18, 3.65, 44.97], [-3.71, 4.53, 45.2], [-1.37, 1.08, 45.1], [-7.15, 2.93, 45.08], [-7.07, 6.18, 45.09], [-3.79, 2.04, 44.87], [-6.24, 4.55, 44.29], [-8.76, 6.03, 43.89], [-2.93, 6.34, 43.48], [-4.6, 1.0, 43.43], [-0.2, 4.18, 43.3], [-6.31, 2.0, 43.35], [-0.68, 2.33, 42.75], [-3.25, 3.91, 42.51], [-5.46, 6.47, 41.85], [-8.02, 0.7, 41.78], [-5.76, 3.93, 41.8], [-2.4, 5.53, 41.74], [-2.39, 2.28, 41.72], [-8.34, 4.63, 41.6], [-1.52, 0.66, 40.94], [-4.07, 2.23, 40.63], [-7.45, 2.62, 40.15], [-0.11, 3.65, 40.07], [-4.65, 0.41, 40.07], [-1.85, 4.67, 39.99], [-5.23, 5.07, 39.51], [-7.78, 0.16, 39.2], [-0.95, 2.7, 38.51], [-3.53, 3.41, 38.41], [-1.24, 0.14, 38.41], [-6.92, 1.78, 38.41], [-6.92, 5.02, 38.41], [-3.81, 0.86, 38.31], [-6.06, 3.4, 37.61], [-8.61, 4.98, 37.3], [-2.91, 5.36, 36.82], [-4.65, 6.39, 36.74], [-0.11, 3.15, 36.74], [-6.39, 0.93, 36.67], [-0.69, 1.32, 36.18], [-3.24, 2.9, 35.88], [-5.49, 5.44, 35.18], [-8.07, 6.15, 35.08], [-5.78, 2.89, 35.08], [-2.38, 4.52, 35.08], [-2.38, 1.28, 35.08], [-8.35, 3.6, 34.98], [-1.52, 6.14, 34.28], [-4.07, 1.23, 33.98], [-7.45, 1.62, 33.49], [-0.11, 2.65, 33.42], [-4.65, 5.89, 33.42], [-1.85, 3.68, 33.34], [-5.23, 4.07, 32.85], [-7.78, 5.64, 32.55], [-0.97, 1.7, 31.87], [-3.49, 2.35, 31.7], [-1.16, 5.64, 31.73], [-6.9, 0.77, 31.77], [-6.92, 4.01, 31.75], [-3.75, 6.3, 31.67], [-6.02, 2.38, 30.99], [-8.58, 3.96, 30.64], [-2.83, 4.3, 30.11], [-4.64, 5.28, 30.2], [-0.04, 2.12, 30.09], [-6.32, 6.37, 30.07], [-0.67, 0.32, 29.53], [-3.24, 1.95, 28.93], [-5.54, 4.24, 28.7], [-8.05, 4.91, 28.3], [-5.85, 1.82, 28.29], [-2.51, 3.68, 28.24], [-2.13, 0.43, 28.16], [-8.15, 2.44, 28.44], [-1.38, 5.2, 27.55], [-3.44, 0.32, 26.64], [-6.19, 6.27, 26.81], [-4.55, 5.38, 27.43]], "relaxed_positions_A": [[-6.06, 0.01, 7.11], [-6.05, 3.24, 8.52], [-4.54, 0.0, 8.26], [-4.54, 2.02, 8.31], [-4.54, 4.47, 8.3], [-6.06, 6.48, 9.67], [-6.05, 3.25, 10.42], [-6.05, 0.0, 11.64], [-4.54, 3.24, 11.72], [-4.54, 5.2, 11.68], [-4.54, 1.29, 11.67], [-6.05, 3.24, 12.97], [-6.05, 0.0, 13.65], [-6.05, 3.24, 14.93], [-4.54, 0.0, 14.93], [-4.54, 1.96, 14.93], [-4.54, 4.52, 14.93], [-6.05, 0.0, 16.21], [-6.05, 3.24, 16.9], [-6.05, 0.0, 18.18], [-4.54, 3.24, 18.18], [-4.54, 5.21, 18.18], [-4.54, 1.28, 18.18], [-6.05, 3.24, 19.46], [-6.05, 0.0, 20.14], [-6.05, 3.25, 21.45], [-4.55, 0.01, 21.46], [-4.54, 1.97, 21.45], [-4.53, 4.53, 21.46], [-6.09, 6.47, 22.74], [-6.07, 3.25, 23.42], [-6.07, 6.46, 24.77], [-4.52, 3.21, 24.71], [-4.51, 5.17, 24.63], [-4.6, 1.28, 24.53], [-6.0, 3.13, 26.02], [-3.03, 0.01, 7.11], [-3.02, 3.24, 8.52], [-1.52, 0.0, 8.26], [-1.51, 2.02, 8.31], [-1.51, 4.47, 8.3], [-3.03, 6.48, 9.67], [-3.03, 3.25, 10.42], [-3.03, 0.0, 11.64], [-1.51, 3.24, 11.72], [-1.51, 5.2, 11.68], [-1.51, 1.29, 11.67], [-3.03, 3.24, 12.97], [-3.03, 0.0, 13.65], [-3.03, 3.24, 14.93], [-1.51, 0.0, 14.93], [-1.51, 1.96, 14.93], [-1.51, 4.52, 14.93], [-3.03, 0.0, 16.21], [-3.03, 3.24, 16.9], [-3.03, 0.0, 18.18], [-1.51, 3.24, 18.18], [-1.51, 5.21, 18.18], [-1.51, 1.28, 18.18], [-3.03, 3.24, 19.46], [-3.03, 0.0, 20.14], [-3.02, 3.24, 21.47], [-1.52, 6.49, 21.39], [-1.51, 1.97, 21.42], [-1.51, 4.52, 21.45], [-3.0, 0.03, 22.71], [-2.96, 3.21, 23.48], [-3.03, 0.06, 24.69], [-1.42, 3.28, 24.77], [-1.52, 5.25, 24.65], [-1.44, 1.28, 24.81], [-2.9, 3.19, 26.11], [-0.0, 0.01, 7.11], [-9.08, 3.24, 8.52], [-7.57, 0.0, 8.26], [-7.56, 2.02, 8.31], [-7.56, 4.47, 8.3], [-0.0, 6.48, 9.67], [-0.0, 3.25, 10.42], [-9.08, 0.0, 11.64], [-7.57, 3.24, 11.72], [-7.57, 5.2, 11.68], [-7.57, 1.29, 11.67], [0.0, 3.24, 12.97], [0.0, 0.0, 13.65], [0.0, 3.24, 14.93], [-7.57, 0.0, 14.93], [-7.57, 1.96, 14.93], [-7.57, 4.52, 14.93], [0.0, 0.0, 16.21], [0.0, 3.24, 16.9], [0.0, 0.0, 18.18], [-7.57, 3.24, 18.18], [-7.57, 5.21, 18.18], [-7.57, 1.28, 18.18], [0.0, 3.24, 19.46], [0.0, 0.0, 20.14], [-9.07, 3.24, 21.44], [-7.55, 6.49, 21.41], [-7.55, 1.96, 21.42], [-7.57, 4.53, 21.42], [-0.0, 0.03, 22.65], [-9.05, 3.2, 23.41], [-0.01, 6.47, 24.54], [-7.54, 3.22, 24.76], [-7.61, 5.21, 24.66], [-7.63, 1.24, 24.8], [-9.0, 3.45, 25.98], [-9.07, 4.47, 46.26], [-1.56, 5.6, 46.62], [-5.38, 6.33, 45.96], [-7.99, 1.29, 45.79], [-1.18, 3.62, 44.94], [-3.72, 4.51, 45.17], [-1.37, 1.06, 45.07], [-7.15, 2.91, 45.05], [-7.07, 6.15, 45.06], [-3.79, 2.02, 44.84], [-6.24, 4.52, 44.26], [-8.77, 6.01, 43.87], [-2.94, 6.32, 43.46], [-4.61, 0.98, 43.4], [-0.2, 4.16, 43.27], [-6.31, 1.98, 43.32], [-0.69, 2.31, 42.73], [-3.26, 3.89, 42.48], [-5.46, 6.44, 41.83], [-8.02, 0.67, 41.76], [-5.77, 3.9, 41.77], [-2.41, 5.51, 41.71], [-2.39, 2.26, 41.69], [-8.35, 4.6, 41.57], [-1.52, 0.63, 40.91], [-4.07, 2.21, 40.6], [-7.46, 2.6, 40.12], [-0.12, 3.63, 40.04], [-4.66, 0.38, 40.04], [-1.85, 4.65, 39.97], [-5.24, 5.04, 39.48], [-7.79, 0.13, 39.18], [-0.95, 2.67, 38.48], [-3.53, 3.38, 38.38], [-1.24, 0.12, 38.38], [-6.93, 1.75, 38.38], [-6.93, 5.0, 38.38], [-3.82, 0.83, 38.28], [-6.06, 3.38, 37.58], [-8.61, 4.95, 37.28], [-2.92, 5.34, 36.79], [-4.66, 6.37, 36.72], [-0.12, 3.13, 36.72], [-6.39, 0.91, 36.64], [-0.7, 1.3, 36.15], [-3.25, 2.88, 35.85], [-5.49, 5.42, 35.15], [-8.07, 6.13, 35.05], [-5.78, 2.86, 35.05], [-2.39, 4.5, 35.05], [-2.39, 1.26, 35.05], [-8.36, 3.58, 34.95], [-1.52, 6.12, 34.26], [-4.07, 1.21, 33.95], [-7.46, 1.6, 33.47], [-0.12, 2.63, 33.39], [-4.66, 5.87, 33.39], [-1.85, 3.65, 33.31], [-5.24, 4.04, 32.82], [-7.79, 5.62, 32.52], [-0.97, 1.67, 31.84], [-3.49, 2.35, 31.72], [-1.17, 5.62, 31.74], [-6.9, 0.75, 31.75], [-6.92, 3.99, 31.73], [-3.76, 6.29, 31.64], [-6.04, 2.36, 30.96], [-8.59, 3.95, 30.61], [-2.82, 4.29, 30.09], [-4.64, 5.27, 30.17], [-0.07, 2.12, 30.07], [-6.32, 6.35, 30.05], [-0.71, 0.32, 29.51], [-3.27, 1.94, 28.9], [-5.53, 4.22, 28.68], [-8.06, 4.91, 28.3], [-5.9, 1.81, 28.34], [-2.54, 3.67, 28.23], [-2.15, 0.42, 28.15], [-8.22, 2.44, 28.39], [-1.42, 5.19, 27.56], [-3.44, 0.34, 26.63], [-6.22, 6.29, 26.8], [-4.57, 5.41, 27.41]], "largest_force_eV_per_A": 0.065}, "notes_on_the_results": {"warnings": ["The slab of SrAu₂O₄ carries a field, by which its levels are put 0.29 eV lower at the interface than in its middle. The values are less sure for that.", "Alone, the slab of SrAu₂O₄ has states deep in its gap, as a face that isn't fully reconstructed does. Its bare levels, the dipole and the work may therefore be far from a real surface's, and so may the line-up where the crystals hardly bond.", "The joined cell has next to no gap in r²SCAN, so the offsets depend on how the states there are filled.", "The joined cell has rearranged, moving an atom of O in SrAu₂O₄ by 1.5 Å, and another search could end elsewhere.", "Alone, the slab of SrAu₂O₄ has rearranged, moving an atom of O by 1.4 Å, much as in the joined cell. Its bare levels are that slab's, and the work is measured against it."]}, "run_times": ["structure search with the learned potential PET-MAD and D3 (192 atoms): 295 s on 16 vCPUs (Intel Xeon).", "r²SCAN+rVV10 potentials and edges of a bulk crystal in our DFT code, 2 runs (6 to 14 atoms): 3 to 7 s each on 16 vCPUs (AMD EPYC).", "HSE06 band edges of a bulk crystal in our DFT code, 2 runs (6 to 14 atoms): 5 to 14 s each on 16 vCPUs (AMD EPYC, Intel Xeon).", "r²SCAN+rVV10 relaxation of a slab in our DFT code, 3 runs (84 to 192 atoms): 75 to 538 s each on 16 vCPUs (AMD EPYC).", "r²SCAN+rVV10 single point of a slab in our DFT code, 3 runs (84 to 192 atoms): 75 to 409 s each on 16 vCPUs (AMD EPYC, Intel Xeon)."]}